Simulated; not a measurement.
{"series": "Thermal ALD from Ru(dmbd)(CO)3 and H2", "what_changes": "the film or its face", "about": "These values are gathered from the members' own records, and the series may have further members that aren't given here. A pair of members is compared in the methods that have both. The methods disagree on it if two put it in opposite orders, each by more than any stated margin, and it's otherwise too close to tell if one is within that margin. Signs are counted likewise. A percentage is null where the mean size is within the margin. Agreement between methods doesn't show that they're right.", "quantities": [{"quantity": "the lowest temperature at which the film grows, limited or not, in K", "methods_and_checks": ["Our own mean-field simulations of thermal ALD on one face of the film, every 25 °C from 50 to 650 °C, with rate constants from plane-wave DFT: rev-vdW-DF2's structures and vibrations, and each functional's single points. Doses are 10 Pa of the precursor for 2 s and 100 Pa of each co-reactant for 10 s. optB88-vdW is close kin to rev-vdW-DF2, and RPBE has no dispersion, which can give a molecule a false barrier to landing. The model has only the film's own surface and buries free carbon only where a quantity says so, so it can miss the decomposition that ends a real window. It assumes that by-products never return, so that an uphill cycle can run, that a dose of Si or B limits itself, and that just one layer of a compound film can react in a cycle, and mixes freely. It also assumes that H and a co-reactant's own species don't crowd the precursor's, though in DFT's layers they do. Many windows rest on that, so a note gives rev-vdW-DF2's value with shared crowding where it differs. Each cycle has its own list of steps, whose choice can change a carbon-bearing precursor's growth hundreds of times, and decide whether there is any. A full layer can jam, since a step's products need their whole size in it, which can give a false lack of growth. Growth can be very sensitive to those sizes: making one residue 7% smaller cut one cycle's a hundredfold, and giving fragments that differ only in H their own sizes, in place of one, moved some onsets by over 200 K, in several functionals alike. Growth counts as the film's where it's near its composition, the precursor doesn't go on depositing with its residues, and no one foreign solid stays favoured, with over one atom a nm² of its foreign elements on the face, through all the doses (in unlimited growth, the precursor's) of the last cycle, or of most of the last ones where they swing. One usually is after some dose, so a real film may be impure. Growth doesn't count as self-limited where a longer dose of the precursor, or of a co-reactant with Al or Zn, was found to raise the deposit steeply, to several layers. All four functionals put every checked deposition from a halide, a carbonyl or RuO4 too far uphill, by about half of its enthalpy's mean size, so a lack of growth, or etching, may be false even where they agree. This model missed our pass mark against published processes (70% of each outcome right, and temperatures within 50 K, better than guessing their median and 75% in order). So did an earlier version, whose cases guided its changes. It ran at its own doses, on flat faces, and is fitted to no case, but wasn't built blind to any. Growth counted, self-limited or not, at any temperature that the paper tried, unless one foreign solid stayed favoured. The figures are rev-vdW-DF2's. Its new cases are too few for a pass. Of 6 processes that grew the metal, it grew it in 3, but all of those are just old cases with one more dose. In 6 that grew an oxide or a nitride, it grew no metal, but nothing else either. For 7 precursors, its temperatures of decomposition were a mean 219 K from the published ones (42% of the absolute temperature; +162 K with its sign), or 120 K (23%; +40 K) if their carbon can become graphite, against 85 K for guessing their median. Many of the published ones are only upper bounds, and one is disputed. On the old cases, which are no test of the changes, it grew the metal in 19 of the 24 that did (RPBE in 4, and rev-vdW-DF2 in 2 if every adsorbate crowds every other), and wrongly in 3 of the 11 that didn't. It was off by 78 K (16%; +58 K) in 18 lowest reported temperatures of growth, against 47 K for guessing, and by 267 K (50%; +255 K) in 8 of decomposition, or 126 K (24%; +37 K) with graphite, against 86 K. Temperatures outside 50 to 650 °C count as those ends, and without graphite 9 of the 15 precursors didn't decompose below 650 °C. Most of the processes that grew the metal burn the ligands of Ru, Rh or Ir, and none confirms the model's growth from a chloride, or of a silicide or an aluminide. The model also missed our pass mark on published processes for Co, Cu, Ni, Pt, W and four nitrides, with no silicide or aluminide among them. They were listed beforehand, but the model was then changed after runs on closely related cycles, and a few weren't calculated. In rev-vdW-DF2 it grew the metal in 13 of 15 that did (7 if every adsorbate crowds every other, and 4 in RPBE), though two of those were only a Cu precursor's own decomposition. The count stayed at 13 until more of nitrogen's steps were added, which made it 14, but that came after these results had been seen, so the gain is no test. It grew the metal in just 2 of 12 more that had been set aside as poorer tests. It grew a conducting nitride in 2 of 10 that did, and only from 450 °C. Of 28 that gave an oxide, another nitride or nothing, it wrongly grew the conductor in 11 (4 with that crowding), and nothing in 14. With O₂ or O₃ as the only co-reactant, all 12 processes of Co, Cu, Ni and W really gave oxides, but it gave the metal in 7. It was off by a mean 122 K (23% of the absolute temperature; +89 K with its sign) in 11 lowest reported temperatures of growth, most of all on the nitrides, against 79 K for guessing their median. In 11 temperatures of decomposition, many only bounds and none on Cu or Ni, it was off by 264 K (51%; +264 K), or 135 K (26%; +84 K) with graphite, against 66 K. Those figures count as 650 °C the 2 that didn't grow below that, and the 7 that didn't decompose (1 with graphite)."], "members": [{"member": "Ru(0001)", "note": "None up to 923 K in rev-vdW-DF2 and optB88-vdW. The cycles already deposit from 498 K in rev-vdW-DF2 (solid C), 498 K in r²SCAN+rVV10 (solid C), 473 K in optB88-vdW (solid C) and 498 K in RPBE (solid C), and only the favouring of that solid keeps this from counting. How much of it would form wasn't calculated. The precursor's carbon has no sink in the model's main runs, so any that stays shuts the face, and limits the growth by assumption. A lack of deposition by the precursor alone, or a window's upper end, is therefore no sign that it's stable. In the other limit, if its carbon can also become graphite with no barrier, which may be too easy, the precursor alone first goes on depositing at 275 °C in rev-vdW-DF2. Only bare C atoms and chains become graphite, so any other fragments can jam the face, and delay that by over 100 K.", "r²SCAN+rVV10": 573.0, "RPBE": 923.0}, {"member": "Ru(10-11)", "note": "None up to 923 K in rev-vdW-DF2, r²SCAN+rVV10, optB88-vdW and RPBE. The cycles already deposit from 473 K in rev-vdW-DF2 (solid C), 473 K in r²SCAN+rVV10 (solid C) and 498 K in optB88-vdW (solid C), and only the favouring of that solid keeps this from counting. How much of it would form wasn't calculated. As the precursor lands, a ligand already lets go of much of its hold on the metal, so its binding includes that, and its first barriers aren't those of the whole molecule. Whether a search finds such a form is partly chance, and can make similar precursors' binding differ by over 2 eV. The precursor's carbon has no sink in the model's main runs, so any that stays shuts the face, and limits the growth by assumption. A lack of deposition by the precursor alone, or a window's upper end, is therefore no sign that it's stable. In the other limit, if its carbon can also become graphite with no barrier, which may be too easy, the precursor alone first goes on depositing at 275 °C in rev-vdW-DF2. Only bare C atoms and chains become graphite, so any other fragments can jam the face, and delay that by over 100 K."}, {"member": "Ru(10-15)", "note": "None up to 923 K in rev-vdW-DF2, optB88-vdW and RPBE. The cycles already deposit from 498 K in rev-vdW-DF2 (solid C), 498 K in optB88-vdW (solid C) and 473 K in RPBE (solid C), and only the favouring of that solid keeps this from counting. How much of it would form wasn't calculated. In the model all sites are alike, and each fragment and top has the best place that was found, so on this face every site can act as the step's edge, and the terraces have no paths of their own. As the precursor lands, a ligand already lets go of much of its hold on the metal, so its binding includes that, and its first barriers aren't those of the whole molecule. Whether a search finds such a form is partly chance, and can make similar precursors' binding differ by over 2 eV. The precursor's carbon has no sink in the model's main runs, so any that stays shuts the face, and limits the growth by assumption. A lack of deposition by the precursor alone, or a window's upper end, is therefore no sign that it's stable. In the other limit, if its carbon can also become graphite with no barrier, which may be too easy, the precursor alone first goes on depositing at 200 °C in rev-vdW-DF2. Only bare C atoms and chains become graphite, so any other fragments can jam the face, and delay that by over 100 K. ", "r²SCAN+rVV10": 348.0}]}, {"quantity": "the lowest temperature at which one dose of the precursor by itself leaves a C atom a nm² in broken ligands, in K", "methods_and_checks": ["Our own mean-field simulations of thermal ALD on one face of the film, every 25 °C from 50 to 650 °C, with rate constants from plane-wave DFT: rev-vdW-DF2's structures and vibrations, and each functional's single points. Doses are 10 Pa of the precursor for 2 s and 100 Pa of each co-reactant for 10 s. optB88-vdW is close kin to rev-vdW-DF2, and RPBE has no dispersion, which can give a molecule a false barrier to landing. The model has only the film's own surface and buries free carbon only where a quantity says so, so it can miss the decomposition that ends a real window. It assumes that by-products never return, so that an uphill cycle can run, that a dose of Si or B limits itself, and that just one layer of a compound film can react in a cycle, and mixes freely. It also assumes that H and a co-reactant's own species don't crowd the precursor's, though in DFT's layers they do. Many windows rest on that, so a note gives rev-vdW-DF2's value with shared crowding where it differs. Each cycle has its own list of steps, whose choice can change a carbon-bearing precursor's growth hundreds of times, and decide whether there is any. A full layer can jam, since a step's products need their whole size in it, which can give a false lack of growth. Growth can be very sensitive to those sizes: making one residue 7% smaller cut one cycle's a hundredfold, and giving fragments that differ only in H their own sizes, in place of one, moved some onsets by over 200 K, in several functionals alike. Growth counts as the film's where it's near its composition, the precursor doesn't go on depositing with its residues, and no one foreign solid stays favoured, with over one atom a nm² of its foreign elements on the face, through all the doses (in unlimited growth, the precursor's) of the last cycle, or of most of the last ones where they swing. One usually is after some dose, so a real film may be impure. Growth doesn't count as self-limited where a longer dose of the precursor, or of a co-reactant with Al or Zn, was found to raise the deposit steeply, to several layers. All four functionals put every checked deposition from a halide, a carbonyl or RuO4 too far uphill, by about half of its enthalpy's mean size, so a lack of growth, or etching, may be false even where they agree. This model missed our pass mark against published processes (70% of each outcome right, and temperatures within 50 K, better than guessing their median and 75% in order). So did an earlier version, whose cases guided its changes. It ran at its own doses, on flat faces, and is fitted to no case, but wasn't built blind to any. Growth counted, self-limited or not, at any temperature that the paper tried, unless one foreign solid stayed favoured. The figures are rev-vdW-DF2's. Its new cases are too few for a pass. Of 6 processes that grew the metal, it grew it in 3, but all of those are just old cases with one more dose. In 6 that grew an oxide or a nitride, it grew no metal, but nothing else either. For 7 precursors, its temperatures of decomposition were a mean 219 K from the published ones (42% of the absolute temperature; +162 K with its sign), or 120 K (23%; +40 K) if their carbon can become graphite, against 85 K for guessing their median. Many of the published ones are only upper bounds, and one is disputed. On the old cases, which are no test of the changes, it grew the metal in 19 of the 24 that did (RPBE in 4, and rev-vdW-DF2 in 2 if every adsorbate crowds every other), and wrongly in 3 of the 11 that didn't. It was off by 78 K (16%; +58 K) in 18 lowest reported temperatures of growth, against 47 K for guessing, and by 267 K (50%; +255 K) in 8 of decomposition, or 126 K (24%; +37 K) with graphite, against 86 K. Temperatures outside 50 to 650 °C count as those ends, and without graphite 9 of the 15 precursors didn't decompose below 650 °C. Most of the processes that grew the metal burn the ligands of Ru, Rh or Ir, and none confirms the model's growth from a chloride, or of a silicide or an aluminide. The model also missed our pass mark on published processes for Co, Cu, Ni, Pt, W and four nitrides, with no silicide or aluminide among them. They were listed beforehand, but the model was then changed after runs on closely related cycles, and a few weren't calculated. In rev-vdW-DF2 it grew the metal in 13 of 15 that did (7 if every adsorbate crowds every other, and 4 in RPBE), though two of those were only a Cu precursor's own decomposition. The count stayed at 13 until more of nitrogen's steps were added, which made it 14, but that came after these results had been seen, so the gain is no test. It grew the metal in just 2 of 12 more that had been set aside as poorer tests. It grew a conducting nitride in 2 of 10 that did, and only from 450 °C. Of 28 that gave an oxide, another nitride or nothing, it wrongly grew the conductor in 11 (4 with that crowding), and nothing in 14. With O₂ or O₃ as the only co-reactant, all 12 processes of Co, Cu, Ni and W really gave oxides, but it gave the metal in 7. It was off by a mean 122 K (23% of the absolute temperature; +89 K with its sign) in 11 lowest reported temperatures of growth, most of all on the nitrides, against 79 K for guessing their median. In 11 temperatures of decomposition, many only bounds and none on Cu or Ni, it was off by 264 K (51%; +264 K), or 135 K (26%; +84 K) with graphite, against 66 K. Those figures count as 650 °C the 2 that didn't grow below that, and the 7 that didn't decompose (1 with graphite)."], "members": [{"member": "Ru(0001)", "note": "Perhaps lower in rev-vdW-DF2, r²SCAN+rVV10, optB88-vdW and RPBE. The precursor's carbon has no sink in the model's main runs, so any that stays shuts the face, and limits the growth by assumption. A lack of deposition by the precursor alone, or a window's upper end, is therefore no sign that it's stable. In the other limit, if its carbon can also become graphite with no barrier, which may be too easy, the precursor alone first goes on depositing at 275 °C in rev-vdW-DF2. Only bare C atoms and chains become graphite, so any other fragments can jam the face, and delay that by over 100 K.", "rev-vdW-DF2": 323.0, "r²SCAN+rVV10": 323.0, "optB88-vdW": 323.0, "RPBE": 323.0}, {"member": "Ru(10-11)", "note": "Perhaps lower in rev-vdW-DF2, r²SCAN+rVV10, optB88-vdW and RPBE. As the precursor lands, a ligand already lets go of much of its hold on the metal, so its binding includes that, and its first barriers aren't those of the whole molecule. Whether a search finds such a form is partly chance, and can make similar precursors' binding differ by over 2 eV. The precursor's carbon has no sink in the model's main runs, so any that stays shuts the face, and limits the growth by assumption. A lack of deposition by the precursor alone, or a window's upper end, is therefore no sign that it's stable. In the other limit, if its carbon can also become graphite with no barrier, which may be too easy, the precursor alone first goes on depositing at 275 °C in rev-vdW-DF2. Only bare C atoms and chains become graphite, so any other fragments can jam the face, and delay that by over 100 K.", "rev-vdW-DF2": 323.0, "r²SCAN+rVV10": 323.0, "optB88-vdW": 323.0, "RPBE": 323.0}, {"member": "Ru(10-15)", "note": "Perhaps lower in rev-vdW-DF2, r²SCAN+rVV10, optB88-vdW and RPBE. In the model all sites are alike, and each fragment and top has the best place that was found, so on this face every site can act as the step's edge, and the terraces have no paths of their own. As the precursor lands, a ligand already lets go of much of its hold on the metal, so its binding includes that, and its first barriers aren't those of the whole molecule. Whether a search finds such a form is partly chance, and can make similar precursors' binding differ by over 2 eV. The precursor's carbon has no sink in the model's main runs, so any that stays shuts the face, and limits the growth by assumption. A lack of deposition by the precursor alone, or a window's upper end, is therefore no sign that it's stable. In the other limit, if its carbon can also become graphite with no barrier, which may be too easy, the precursor alone first goes on depositing at 200 °C in rev-vdW-DF2. Only bare C atoms and chains become graphite, so any other fragments can jam the face, and delay that by over 100 K.", "rev-vdW-DF2": 323.0, "r²SCAN+rVV10": 323.0, "optB88-vdW": 323.0, "RPBE": 323.0}], "agreement": {"margin": 25.0, "all methods but RPBE": {"on_each_member's_sign": {"agree": 3, "disagree": 0}, "on_each_pair's_order": {"agree": 0, "disagree": 0, "too_close_to_tell": 3}}, "all methods": {"on_each_member's_sign": {"agree": 3, "disagree": 0}, "on_each_pair's_order": {"agree": 0, "disagree": 0, "too_close_to_tell": 3}}, "r²SCAN+rVV10 against rev-vdW-DF2": {"on_each_member's_sign": {"agree": 3, "disagree": 0}, "on_each_pair's_order": {"agree": 0, "disagree": 0, "too_close_to_tell": 3}, "mean_difference": 0.0, "mean_absolute_difference_as_percent_of_the_mean_size": 0.0, "mean_absolute_difference_in_changes_between_members_as_percent_of_their_mean_size": null}, "optB88-vdW against rev-vdW-DF2": {"on_each_member's_sign": {"agree": 3, "disagree": 0}, "on_each_pair's_order": {"agree": 0, "disagree": 0, "too_close_to_tell": 3}, "mean_difference": 0.0, "mean_absolute_difference_as_percent_of_the_mean_size": 0.0, "mean_absolute_difference_in_changes_between_members_as_percent_of_their_mean_size": null}, "RPBE against rev-vdW-DF2": {"on_each_member's_sign": {"agree": 3, "disagree": 0}, "on_each_pair's_order": {"agree": 0, "disagree": 0, "too_close_to_tell": 3}, "mean_difference": 0.0, "mean_absolute_difference_as_percent_of_the_mean_size": 0.0, "mean_absolute_difference_in_changes_between_members_as_percent_of_their_mean_size": null}}}, {"quantity": "the lowest temperature at which the precursor by itself goes on depositing if its carbon can also become graphite with no barrier, in K", "methods_and_checks": ["Our own mean-field simulations of thermal ALD on one face of the film, every 25 °C from 50 to 650 °C, with rate constants from plane-wave DFT: rev-vdW-DF2's structures and vibrations, and each functional's single points. Doses are 10 Pa of the precursor for 2 s and 100 Pa of each co-reactant for 10 s. optB88-vdW is close kin to rev-vdW-DF2, and RPBE has no dispersion, which can give a molecule a false barrier to landing. The model has only the film's own surface and buries free carbon only where a quantity says so, so it can miss the decomposition that ends a real window. It assumes that by-products never return, so that an uphill cycle can run, that a dose of Si or B limits itself, and that just one layer of a compound film can react in a cycle, and mixes freely. It also assumes that H and a co-reactant's own species don't crowd the precursor's, though in DFT's layers they do. Many windows rest on that, so a note gives rev-vdW-DF2's value with shared crowding where it differs. Each cycle has its own list of steps, whose choice can change a carbon-bearing precursor's growth hundreds of times, and decide whether there is any. A full layer can jam, since a step's products need their whole size in it, which can give a false lack of growth. Growth can be very sensitive to those sizes: making one residue 7% smaller cut one cycle's a hundredfold, and giving fragments that differ only in H their own sizes, in place of one, moved some onsets by over 200 K, in several functionals alike. Growth counts as the film's where it's near its composition, the precursor doesn't go on depositing with its residues, and no one foreign solid stays favoured, with over one atom a nm² of its foreign elements on the face, through all the doses (in unlimited growth, the precursor's) of the last cycle, or of most of the last ones where they swing. One usually is after some dose, so a real film may be impure. Growth doesn't count as self-limited where a longer dose of the precursor, or of a co-reactant with Al or Zn, was found to raise the deposit steeply, to several layers. All four functionals put every checked deposition from a halide, a carbonyl or RuO4 too far uphill, by about half of its enthalpy's mean size, so a lack of growth, or etching, may be false even where they agree. This model missed our pass mark against published processes (70% of each outcome right, and temperatures within 50 K, better than guessing their median and 75% in order). So did an earlier version, whose cases guided its changes. It ran at its own doses, on flat faces, and is fitted to no case, but wasn't built blind to any. Growth counted, self-limited or not, at any temperature that the paper tried, unless one foreign solid stayed favoured. The figures are rev-vdW-DF2's. Its new cases are too few for a pass. Of 6 processes that grew the metal, it grew it in 3, but all of those are just old cases with one more dose. In 6 that grew an oxide or a nitride, it grew no metal, but nothing else either. For 7 precursors, its temperatures of decomposition were a mean 219 K from the published ones (42% of the absolute temperature; +162 K with its sign), or 120 K (23%; +40 K) if their carbon can become graphite, against 85 K for guessing their median. Many of the published ones are only upper bounds, and one is disputed. On the old cases, which are no test of the changes, it grew the metal in 19 of the 24 that did (RPBE in 4, and rev-vdW-DF2 in 2 if every adsorbate crowds every other), and wrongly in 3 of the 11 that didn't. It was off by 78 K (16%; +58 K) in 18 lowest reported temperatures of growth, against 47 K for guessing, and by 267 K (50%; +255 K) in 8 of decomposition, or 126 K (24%; +37 K) with graphite, against 86 K. Temperatures outside 50 to 650 °C count as those ends, and without graphite 9 of the 15 precursors didn't decompose below 650 °C. Most of the processes that grew the metal burn the ligands of Ru, Rh or Ir, and none confirms the model's growth from a chloride, or of a silicide or an aluminide. The model also missed our pass mark on published processes for Co, Cu, Ni, Pt, W and four nitrides, with no silicide or aluminide among them. They were listed beforehand, but the model was then changed after runs on closely related cycles, and a few weren't calculated. In rev-vdW-DF2 it grew the metal in 13 of 15 that did (7 if every adsorbate crowds every other, and 4 in RPBE), though two of those were only a Cu precursor's own decomposition. The count stayed at 13 until more of nitrogen's steps were added, which made it 14, but that came after these results had been seen, so the gain is no test. It grew the metal in just 2 of 12 more that had been set aside as poorer tests. It grew a conducting nitride in 2 of 10 that did, and only from 450 °C. Of 28 that gave an oxide, another nitride or nothing, it wrongly grew the conductor in 11 (4 with that crowding), and nothing in 14. With O₂ or O₃ as the only co-reactant, all 12 processes of Co, Cu, Ni and W really gave oxides, but it gave the metal in 7. It was off by a mean 122 K (23% of the absolute temperature; +89 K with its sign) in 11 lowest reported temperatures of growth, most of all on the nitrides, against 79 K for guessing their median. In 11 temperatures of decomposition, many only bounds and none on Cu or Ni, it was off by 264 K (51%; +264 K), or 135 K (26%; +84 K) with graphite, against 66 K. Those figures count as 650 °C the 2 that didn't grow below that, and the 7 that didn't decompose (1 with graphite)."], "members": [{"member": "Ru(0001)", "note": "With shared crowding, 573 K. The precursor's carbon has no sink in the model's main runs, so any that stays shuts the face, and limits the growth by assumption. A lack of deposition by the precursor alone, or a window's upper end, is therefore no sign that it's stable. In the other limit, if its carbon can also become graphite with no barrier, which may be too easy, the precursor alone first goes on depositing at 275 °C in rev-vdW-DF2. Only bare C atoms and chains become graphite, so any other fragments can jam the face, and delay that by over 100 K.", "rev-vdW-DF2": 548.0, "r²SCAN+rVV10": 548.0, "optB88-vdW": 548.0, "RPBE": 473.0}, {"member": "Ru(10-11)", "note": "As the precursor lands, a ligand already lets go of much of its hold on the metal, so its binding includes that, and its first barriers aren't those of the whole molecule. Whether a search finds such a form is partly chance, and can make similar precursors' binding differ by over 2 eV. The precursor's carbon has no sink in the model's main runs, so any that stays shuts the face, and limits the growth by assumption. A lack of deposition by the precursor alone, or a window's upper end, is therefore no sign that it's stable. In the other limit, if its carbon can also become graphite with no barrier, which may be too easy, the precursor alone first goes on depositing at 275 °C in rev-vdW-DF2. Only bare C atoms and chains become graphite, so any other fragments can jam the face, and delay that by over 100 K.", "rev-vdW-DF2": 548.0, "r²SCAN+rVV10": 548.0, "optB88-vdW": 573.0, "RPBE": 473.0}, {"member": "Ru(10-15)", "note": "With shared crowding, 448 K. In the model all sites are alike, and each fragment and top has the best place that was found, so on this face every site can act as the step's edge, and the terraces have no paths of their own. As the precursor lands, a ligand already lets go of much of its hold on the metal, so its binding includes that, and its first barriers aren't those of the whole molecule. Whether a search finds such a form is partly chance, and can make similar precursors' binding differ by over 2 eV. The precursor's carbon has no sink in the model's main runs, so any that stays shuts the face, and limits the growth by assumption. A lack of deposition by the precursor alone, or a window's upper end, is therefore no sign that it's stable. In the other limit, if its carbon can also become graphite with no barrier, which may be too easy, the precursor alone first goes on depositing at 200 °C in rev-vdW-DF2. Only bare C atoms and chains become graphite, so any other fragments can jam the face, and delay that by over 100 K.", "rev-vdW-DF2": 473.0, "r²SCAN+rVV10": 498.0, "optB88-vdW": 473.0, "RPBE": 473.0}], "agreement": {"margin": 25.0, "all methods but RPBE": {"on_each_member's_sign": {"agree": 3, "disagree": 0}, "on_each_pair's_order": {"agree": 2, "disagree": 0, "too_close_to_tell": 1}}, "all methods": {"on_each_member's_sign": {"agree": 3, "disagree": 0}, "on_each_pair's_order": {"agree": 0, "disagree": 0, "too_close_to_tell": 3}}, "r²SCAN+rVV10 against rev-vdW-DF2": {"on_each_member's_sign": {"agree": 3, "disagree": 0}, "on_each_pair's_order": {"agree": 2, "disagree": 0, "too_close_to_tell": 1}, "mean_difference": 8.33, "mean_absolute_difference_as_percent_of_the_mean_size": 1.6, "mean_absolute_difference_in_changes_between_members_as_percent_of_their_mean_size": 33.3}, "optB88-vdW against rev-vdW-DF2": {"on_each_member's_sign": {"agree": 3, "disagree": 0}, "on_each_pair's_order": {"agree": 2, "disagree": 0, "too_close_to_tell": 1}, "mean_difference": 8.33, "mean_absolute_difference_as_percent_of_the_mean_size": 1.6, "mean_absolute_difference_in_changes_between_members_as_percent_of_their_mean_size": 33.3}, "RPBE against rev-vdW-DF2": {"on_each_member's_sign": {"agree": 3, "disagree": 0}, "on_each_pair's_order": {"agree": 0, "disagree": 0, "too_close_to_tell": 3}, "mean_difference": -50.0, "mean_absolute_difference_as_percent_of_the_mean_size": 9.6, "mean_absolute_difference_in_changes_between_members_as_percent_of_their_mean_size": 100.0}}}, {"quantity": "the width of the film's window of self-limited growth up to 400 °C, in K (25 for each temperature in it)", "methods_and_checks": ["Our own mean-field simulations of thermal ALD on one face of the film, every 25 °C from 50 to 650 °C, with rate constants from plane-wave DFT: rev-vdW-DF2's structures and vibrations, and each functional's single points. Doses are 10 Pa of the precursor for 2 s and 100 Pa of each co-reactant for 10 s. optB88-vdW is close kin to rev-vdW-DF2, and RPBE has no dispersion, which can give a molecule a false barrier to landing. The model has only the film's own surface and buries free carbon only where a quantity says so, so it can miss the decomposition that ends a real window. It assumes that by-products never return, so that an uphill cycle can run, that a dose of Si or B limits itself, and that just one layer of a compound film can react in a cycle, and mixes freely. It also assumes that H and a co-reactant's own species don't crowd the precursor's, though in DFT's layers they do. Many windows rest on that, so a note gives rev-vdW-DF2's value with shared crowding where it differs. Each cycle has its own list of steps, whose choice can change a carbon-bearing precursor's growth hundreds of times, and decide whether there is any. A full layer can jam, since a step's products need their whole size in it, which can give a false lack of growth. Growth can be very sensitive to those sizes: making one residue 7% smaller cut one cycle's a hundredfold, and giving fragments that differ only in H their own sizes, in place of one, moved some onsets by over 200 K, in several functionals alike. Growth counts as the film's where it's near its composition, the precursor doesn't go on depositing with its residues, and no one foreign solid stays favoured, with over one atom a nm² of its foreign elements on the face, through all the doses (in unlimited growth, the precursor's) of the last cycle, or of most of the last ones where they swing. One usually is after some dose, so a real film may be impure. Growth doesn't count as self-limited where a longer dose of the precursor, or of a co-reactant with Al or Zn, was found to raise the deposit steeply, to several layers. All four functionals put every checked deposition from a halide, a carbonyl or RuO4 too far uphill, by about half of its enthalpy's mean size, so a lack of growth, or etching, may be false even where they agree. This model missed our pass mark against published processes (70% of each outcome right, and temperatures within 50 K, better than guessing their median and 75% in order). So did an earlier version, whose cases guided its changes. It ran at its own doses, on flat faces, and is fitted to no case, but wasn't built blind to any. Growth counted, self-limited or not, at any temperature that the paper tried, unless one foreign solid stayed favoured. The figures are rev-vdW-DF2's. Its new cases are too few for a pass. Of 6 processes that grew the metal, it grew it in 3, but all of those are just old cases with one more dose. In 6 that grew an oxide or a nitride, it grew no metal, but nothing else either. For 7 precursors, its temperatures of decomposition were a mean 219 K from the published ones (42% of the absolute temperature; +162 K with its sign), or 120 K (23%; +40 K) if their carbon can become graphite, against 85 K for guessing their median. Many of the published ones are only upper bounds, and one is disputed. On the old cases, which are no test of the changes, it grew the metal in 19 of the 24 that did (RPBE in 4, and rev-vdW-DF2 in 2 if every adsorbate crowds every other), and wrongly in 3 of the 11 that didn't. It was off by 78 K (16%; +58 K) in 18 lowest reported temperatures of growth, against 47 K for guessing, and by 267 K (50%; +255 K) in 8 of decomposition, or 126 K (24%; +37 K) with graphite, against 86 K. Temperatures outside 50 to 650 °C count as those ends, and without graphite 9 of the 15 precursors didn't decompose below 650 °C. Most of the processes that grew the metal burn the ligands of Ru, Rh or Ir, and none confirms the model's growth from a chloride, or of a silicide or an aluminide. The model also missed our pass mark on published processes for Co, Cu, Ni, Pt, W and four nitrides, with no silicide or aluminide among them. They were listed beforehand, but the model was then changed after runs on closely related cycles, and a few weren't calculated. In rev-vdW-DF2 it grew the metal in 13 of 15 that did (7 if every adsorbate crowds every other, and 4 in RPBE), though two of those were only a Cu precursor's own decomposition. The count stayed at 13 until more of nitrogen's steps were added, which made it 14, but that came after these results had been seen, so the gain is no test. It grew the metal in just 2 of 12 more that had been set aside as poorer tests. It grew a conducting nitride in 2 of 10 that did, and only from 450 °C. Of 28 that gave an oxide, another nitride or nothing, it wrongly grew the conductor in 11 (4 with that crowding), and nothing in 14. With O₂ or O₃ as the only co-reactant, all 12 processes of Co, Cu, Ni and W really gave oxides, but it gave the metal in 7. It was off by a mean 122 K (23% of the absolute temperature; +89 K with its sign) in 11 lowest reported temperatures of growth, most of all on the nitrides, against 79 K for guessing their median. In 11 temperatures of decomposition, many only bounds and none on Cu or Ni, it was off by 264 K (51%; +264 K), or 135 K (26%; +84 K) with graphite, against 66 K. Those figures count as 650 °C the 2 that didn't grow below that, and the 7 that didn't decompose (1 with graphite)."], "members": [{"member": "Ru(0001)", "note": "The precursor's carbon has no sink in the model's main runs, so any that stays shuts the face, and limits the growth by assumption. A lack of deposition by the precursor alone, or a window's upper end, is therefore no sign that it's stable. In the other limit, if its carbon can also become graphite with no barrier, which may be too easy, the precursor alone first goes on depositing at 275 °C in rev-vdW-DF2. Only bare C atoms and chains become graphite, so any other fragments can jam the face, and delay that by over 100 K.", "rev-vdW-DF2": 0.0, "r²SCAN+rVV10": 125.0, "optB88-vdW": 0.0, "RPBE": 0.0}, {"member": "Ru(10-11)", "note": "As the precursor lands, a ligand already lets go of much of its hold on the metal, so its binding includes that, and its first barriers aren't those of the whole molecule. Whether a search finds such a form is partly chance, and can make similar precursors' binding differ by over 2 eV. The precursor's carbon has no sink in the model's main runs, so any that stays shuts the face, and limits the growth by assumption. A lack of deposition by the precursor alone, or a window's upper end, is therefore no sign that it's stable. In the other limit, if its carbon can also become graphite with no barrier, which may be too easy, the precursor alone first goes on depositing at 275 °C in rev-vdW-DF2. Only bare C atoms and chains become graphite, so any other fragments can jam the face, and delay that by over 100 K.", "rev-vdW-DF2": 0.0, "r²SCAN+rVV10": 0.0, "optB88-vdW": 0.0, "RPBE": 0.0}, {"member": "Ru(10-15)", "note": "In the model all sites are alike, and each fragment and top has the best place that was found, so on this face every site can act as the step's edge, and the terraces have no paths of their own. As the precursor lands, a ligand already lets go of much of its hold on the metal, so its binding includes that, and its first barriers aren't those of the whole molecule. Whether a search finds such a form is partly chance, and can make similar precursors' binding differ by over 2 eV. The precursor's carbon has no sink in the model's main runs, so any that stays shuts the face, and limits the growth by assumption. A lack of deposition by the precursor alone, or a window's upper end, is therefore no sign that it's stable. In the other limit, if its carbon can also become graphite with no barrier, which may be too easy, the precursor alone first goes on depositing at 200 °C in rev-vdW-DF2. Only bare C atoms and chains become graphite, so any other fragments can jam the face, and delay that by over 100 K. ", "rev-vdW-DF2": 0.0, "r²SCAN+rVV10": 25.0, "optB88-vdW": 0.0, "RPBE": 0.0}], "agreement": {"margin": 25.0, "all methods but RPBE": {"on_each_member's_sign": {"agree": 0, "disagree": 0, "too_close_to_tell": 3}, "on_each_pair's_order": {"agree": 0, "disagree": 0, "too_close_to_tell": 3}}, "all methods": {"on_each_member's_sign": {"agree": 0, "disagree": 0, "too_close_to_tell": 3}, "on_each_pair's_order": {"agree": 0, "disagree": 0, "too_close_to_tell": 3}}, "r²SCAN+rVV10 against rev-vdW-DF2": {"on_each_member's_sign": {"agree": 0, "disagree": 0, "too_close_to_tell": 3}, "on_each_pair's_order": {"agree": 0, "disagree": 0, "too_close_to_tell": 3}, "mean_difference": 50.0, "mean_absolute_difference_as_percent_of_the_mean_size": null, "mean_absolute_difference_in_changes_between_members_as_percent_of_their_mean_size": null}, "optB88-vdW against rev-vdW-DF2": {"on_each_member's_sign": {"agree": 0, "disagree": 0, "too_close_to_tell": 3}, "on_each_pair's_order": {"agree": 0, "disagree": 0, "too_close_to_tell": 3}, "mean_difference": 0.0, "mean_absolute_difference_as_percent_of_the_mean_size": null, "mean_absolute_difference_in_changes_between_members_as_percent_of_their_mean_size": null}, "RPBE against rev-vdW-DF2": {"on_each_member's_sign": {"agree": 0, "disagree": 0, "too_close_to_tell": 3}, "on_each_pair's_order": {"agree": 0, "disagree": 0, "too_close_to_tell": 3}, "mean_difference": 0.0, "mean_absolute_difference_as_percent_of_the_mean_size": null, "mean_absolute_difference_in_changes_between_members_as_percent_of_their_mean_size": null}}}]}